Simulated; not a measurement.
{"material": "P6₃/mmc CuAlO₂(10-10) on R-3m RbLaS₂(0001)", "family": "junctions of semiconductors and insulators", "design": {"substrate": "RbLaS2", "film": "CuAlO2 P6_3/mmc", "fit": 1}, "method": "One abrupt interface between two stoichiometric slabs in vacuum, at 0 K, with the film strained to the substrate. Indices are on the axes of each space group's standard setting. Each crystal was relaxed beforehand in r²SCAN+rVV10 in VASP. The learned potential PET-MAD ranked its faces and endings, and with D3 chose the arrangement, and but for magnetic metals and some other magnets set the film's thinning and inner displacements and each slab's far face, which DFT holds as they are. r²SCAN+rVV10 in our DFT code (PAW, 480 eV, dipole correction) relaxed up to 6 Å on each side of the interface, and the same atoms of each slab alone, for up to three pairs of endings. The values are those of the pair with the highest work of separation less the cost of its two cuts, which is the potential's less what the bare slabs gain in DFT. Band edges are those of the unstrained bulk crystals in HSE06, plus any spin–orbit shift from r²SCAN in VASP, lined up by the atoms' potentials in each slab's middle, and followed to the interface along any field there.", "check_against_measurements": {"summary": "The valence offsets were compared with published measurements on 103 pairs, whatever face was measured, and the conduction offsets on 40, many of them derived from measured gaps. They were 0.91 and 0.93 eV off (root mean square). Half of the valence offsets were within 0.38 eV, but 19 missed by over 1 eV, and the worst by 3.9 eV. Sorted afterwards, those with a face that is said to be made neutral by a partly filled plane, or with a warning of a field, did no better than predicting no change, and those with a gap of over 6 eV were about 1.2 eV off. The work and the dipole are unchecked. About a fifth of the library was added after this comparison: most of its magnets, ordered alloys and semimetals, every crystal of over 24 atoms, and those with Pr, Nd or a noble gas.", "properties": {"valence offset": {"bar": "missed, with a mean error in a change of 0.92 eV, against a bar of 0.35 and 1.76 for predicting no change", "least_change_taken_as_resolved": "0.95 eV"}, "conduction offset": {"bar": "missed, with a mean error in a change of 0.70 eV, against a bar of 0.35 and 1.42 for predicting no change", "least_change_taken_as_resolved": "0.95 eV"}}}, "known_limit": "Our DFT code often warns that a k-mesh, which is shifted off Γ, lacks the crystal's symmetry. For 107 bulk crystals with that warning, the HSE06 gaps were within 0.1 eV of VASP's. Its effect on the slabs is untested.", "warnings": ["Nothing tests how far the two crystals would react in time, or whether this interface could be grown. Other faces, endings or oxygen contents can give very different values."], "caution": "Some of these results are doubtful; see the notes after them.", "substrate": {"formula": "RbLaS2", "space_group": "R-3m", "lattice_lengths_A": [4.295, 4.295, 22.82], "face": "(0001)", "cells_in_the_ending": 2, "outer_planes_before_relaxing": "Rb, S₂ at 2.3 Å", "on_the_relaxed_bare_face": "each element's outermost atom lies at a depth of 0.0 Å for Rb, 1.9 Å for S and 3.4 Å for La", "hse06_gap_eV": 3.43, "r2scan_rvv10_gap_without_spin_orbit_coupling_eV": 2.92, "spin_orbit_coupling_included": true, "bare_ionisation_energy_eV": 2.78, "bare_electron_affinity_eV": -0.64}, "film": {"formula": "CuAlO2", "space_group": "P6_3/mmc", "lattice_lengths_A": [2.834, 2.834, 11.297], "face": "(10-10)", "cells_in_the_ending": 1, "outer_planes_before_relaxing": "CuO₂, Al₂ at 0.8 Å, CuO₂ at 1.6 Å, CuO₂ at 2.5 Å", "on_the_relaxed_bare_face": "each element's outermost atom lies at a depth of 0.0 Å for Cu, 0.0 Å for O and 0.8 Å for Al", "note": "The lattice lengths are the unstrained crystal's, and the bare levels the strained film's.", "hse06_gap_eV": 3.5, "r2scan_rvv10_gap_without_spin_orbit_coupling_eV": 2.26, "spin_orbit_coupling_included": true, "bare_ionisation_energy_eV": 6.18, "bare_electron_affinity_eV": 2.68}, "fit": "3 cells of CuAlO₂(10-10) on 6 of RbLaS₂(0001), with [1-210] along [1-210], in 95.9 Å² and 264 atoms; the film is strained by +3.3% and −3.4% in the plane and +0.1% along its normal", "values": {"valence_offset_eV": -2.78, "conduction_offset_eV": -2.71, "work_of_separation_J_per_m2": 0.17, "shortest_distance_across_A": 2.91, "interface_dipole_eV": 0.62, "alignment": "staggered (type II), with the lower conduction edge in CuAlO₂ and the higher valence edge in RbLaS₂"}, "standard_errors": {}, "definitions": {"valence_offset_eV": "The film's valence edge less the substrate's.", "conduction_offset_eV": "The film's conduction edge less the substrate's.", "work_of_separation_J_per_m2": "The energy to part the interface into two relaxed slabs, with the film still strained.", "shortest_distance_across_A": "The shortest distance between an atom of the substrate and one of the film.", "interface_dipole_eV": "How far joining raises the film's levels against the substrate's, from where a common vacuum level puts them."}, "search": ["the learned potential PET-MAD, with D3's dispersion, relaxed 32 placings, and has a work of separation of 0.37 J/m² for this one", "RbLaS₂(0001) is made neutral by a partly filled outer plane, and ends, before relaxing and in 2 cells of its face, in Rb, S₂ at 2.3 Å", "CuAlO₂ ends, before relaxing and in one cell of its face, in CuO₂, Al₂ at 0.8 Å, CuO₂ at 1.6 Å, CuO₂ at 2.5 Å"], "other_endings": [], "bonding": "shortest distance across 2.91 Å (O–Rb, the film's atom first); contacts within 1.17 times their covalent radii and 0.7 Å of both atoms' shortest: O–Rb 3.1 per nm² at 2.91–3.19 Å, Cu–Rb 3.1 per nm² at 3.54–3.57 Å", "structure": {"cell_A": [[-8.591, 0.0, 0.0], [-2.148, -11.159, 0.0], [0.0, 0.0, 57.6]], "symbols": "Rb S S La La S S Rb Rb S S La La S S Rb Rb S S La La S S Rb Rb S S La La S S Rb Rb S S La La S S Rb Rb S S La La S S Rb Rb S S La La S S Rb Rb S S La La S S Rb Rb S S La La S S Rb Cu O O Al Al Cu O O Cu O O Al Al Cu O O Cu O O Al Al Cu O O Cu O O Al Al Cu O O Cu O O Al Al Cu O O Cu O O Al Al Cu O O Cu O O Al Al Cu O O Cu O O Al Al Cu O O Cu O O Al Al Cu O O Cu O O Al Al Cu O O Cu O O Al Al Cu O O Cu O O Al Al Cu O O Cu O O Al Al Cu O O Cu O O Al Al Cu O O Cu O O Al Al Cu O O Cu O O Al Al Cu O O Cu O O Al Al Cu O O Cu O O Al Al Cu O O Cu O O Al Al Cu O O Cu O O Al Al Cu O O Cu O O Al Al Cu O O Cu O O Al Al Cu O O Cu O O Al Al Cu O O Cu O O Al Al Cu O O", "substrate_atoms": 72, "positions_from_the_learned_potential_A": [[-8.63, -7.46, 6.91], [-2.13, -8.67, 8.93], [-6.48, -8.7, 8.87], [-6.43, -6.19, 10.37], [-8.62, -9.93, 10.46], [-8.57, -7.42, 11.95], [-4.32, -7.45, 11.94], [-6.44, -8.68, 14.18], [-2.15, -8.68, 14.18], [-8.59, -9.92, 16.46], [-6.44, -6.2, 16.46], [-4.3, -7.44, 17.98], [-8.59, -7.44, 17.98], [-8.59, -4.96, 19.51], [-2.15, -8.68, 19.51], [-6.44, -6.2, 21.79], [-8.59, -9.92, 21.79], [-8.62, -7.45, 23.96], [-6.41, -3.7, 23.97], [-2.18, -8.69, 25.59], [-6.43, -8.67, 25.48], [-6.49, -6.21, 26.96], [-2.11, -6.16, 27.05], [-8.55, -7.4, 29.03], [-4.33, -0.02, 6.91], [-6.42, -1.23, 8.93], [-2.19, -1.26, 8.87], [-4.28, -9.91, 10.37], [-4.32, -2.49, 10.46], [-6.42, -11.14, 11.95], [-0.03, -0.01, 11.94], [-2.15, -1.24, 14.18], [-6.44, -1.24, 14.18], [-4.3, -2.48, 16.46], [-4.3, -9.92, 16.46], [-8.59, -0.0, 17.98], [-4.3, -0.0, 17.98], [-6.44, -8.68, 19.51], [-6.44, -1.24, 19.51], [-4.3, -9.92, 21.79], [-4.3, -2.48, 21.79], [-4.31, -0.0, 23.95], [-4.27, -7.42, 23.98], [-6.45, -1.24, 25.57], [-2.13, -1.22, 25.48], [-4.34, -9.94, 26.96], [-8.56, -9.88, 27.04], [-6.42, -11.15, 29.09], [-2.18, -3.74, 6.91], [-4.28, -4.95, 8.93], [-8.63, -4.98, 8.87], [-8.58, -2.47, 10.37], [-2.17, -6.21, 10.46], [-2.13, -3.7, 11.95], [-6.47, -3.73, 11.94], [-8.59, -4.96, 14.18], [-4.3, -4.96, 14.18], [-2.15, -6.2, 16.46], [-8.59, -2.48, 16.46], [-6.44, -3.72, 17.98], [-2.15, -3.72, 17.98], [-2.15, -1.24, 19.51], [-4.3, -4.96, 19.51], [-8.59, -2.48, 21.79], [-2.15, -6.2, 21.79], [-2.18, -3.73, 23.96], [-10.71, -11.13, 23.97], [-4.31, -4.96, 25.6], [-8.58, -4.95, 25.46], [-8.59, -2.48, 26.92], [-4.25, -2.45, 27.02], [-1.97, -3.59, 29.06], [-6.84, -7.22, 50.69], [-6.72, -9.07, 50.65], [-6.97, -5.37, 50.65], [-8.14, -9.8, 49.82], [-8.41, -4.63, 49.82], [-1.48, -1.64, 49.0], [-3.81, -10.95, 49.1], [-1.29, -3.49, 49.1], [-8.28, -7.22, 48.14], [-8.12, -9.05, 48.14], [-8.43, -5.38, 48.14], [-6.68, -10.03, 47.37], [-7.01, -4.4, 47.38], [-8.63, -1.64, 46.56], [-2.37, -10.97, 46.56], [-8.45, -3.46, 46.56], [-6.84, -7.21, 45.73], [-6.68, -9.06, 45.73], [-7.01, -5.37, 45.73], [-8.1, -10.0, 44.91], [-8.46, -4.42, 44.91], [-1.48, -1.63, 44.09], [-3.79, -10.95, 44.09], [-1.31, -3.48, 44.09], [-8.28, -7.21, 43.27], [-8.11, -9.05, 43.27], [-8.45, -5.37, 43.27], [-6.67, -10.0, 42.45], [-7.02, -4.42, 42.45], [-8.63, -1.63, 41.63], [-2.36, -10.95, 41.63], [-8.47, -3.48, 41.63], [-6.84, -7.21, 40.82], [-6.68, -9.05, 40.82], [-7.01, -5.37, 40.82], [-8.1, -10.0, 40.0], [-8.46, -4.42, 40.0], [-1.48, -1.63, 39.17], [-3.79, -10.95, 39.18], [-1.31, -3.48, 39.18], [-8.28, -7.21, 38.36], [-8.11, -9.05, 38.36], [-8.45, -5.37, 38.36], [-6.67, -10.0, 37.54], [-7.02, -4.42, 37.54], [-8.63, -1.63, 36.72], [-2.36, -10.94, 36.71], [-8.47, -3.48, 36.71], [-6.84, -7.21, 35.89], [-6.66, -9.04, 35.88], [-7.03, -5.39, 35.88], [-8.09, -9.98, 35.08], [-8.47, -4.45, 35.08], [-1.48, -1.63, 34.33], [-3.78, -10.96, 34.29], [-1.32, -3.47, 34.31], [-8.28, -7.22, 33.44], [-8.09, -9.07, 33.33], [-8.47, -5.36, 33.33], [-6.62, -10.19, 32.65], [-7.08, -4.23, 32.62], [-8.64, -1.65, 31.75], [-2.31, -10.95, 31.77], [-8.53, -3.51, 31.74], [-9.71, -7.22, 50.69], [-9.58, -9.07, 50.65], [-1.25, -5.37, 50.65], [-2.42, -9.8, 49.82], [-2.69, -4.63, 49.82], [-4.34, -1.64, 49.0], [-6.67, -10.95, 49.1], [-4.16, -3.49, 49.1], [-2.55, -7.22, 48.14], [-2.39, -9.05, 48.14], [-2.71, -5.38, 48.14], [-9.54, -10.03, 47.37], [-1.29, -4.4, 47.38], [-2.91, -1.64, 46.56], [-5.24, -10.97, 46.56], [-2.73, -3.46, 46.56], [-9.71, -7.21, 45.73], [-9.54, -9.06, 45.73], [-1.28, -5.37, 45.73], [-2.37, -10.0, 44.91], [-2.73, -4.42, 44.91], [-4.34, -1.63, 44.09], [-6.66, -10.95, 44.09], [-4.17, -3.48, 44.09], [-2.55, -7.21, 43.27], [-2.38, -9.05, 43.27], [-2.72, -5.37, 43.27], [-9.53, -10.0, 42.45], [-1.3, -4.42, 42.45], [-2.91, -1.63, 41.63], [-5.22, -10.95, 41.63], [-2.74, -3.48, 41.63], [-9.71, -7.21, 40.82], [-9.54, -9.05, 40.82], [-1.29, -5.37, 40.82], [-2.37, -10.0, 40.0], [-2.73, -4.42, 40.0], [-4.34, -1.63, 39.17], [-6.66, -10.95, 39.18], [-4.17, -3.48, 39.18], [-2.55, -7.21, 38.36], [-2.38, -9.05, 38.36], [-2.72, -5.37, 38.36], [-9.53, -10.0, 37.54], [-1.3, -4.42, 37.54], [-2.91, -1.63, 36.72], [-5.22, -10.94, 36.71], [-2.74, -3.48, 36.71], [-9.71, -7.21, 35.89], [-9.53, -9.04, 35.88], [-1.3, -5.39, 35.88], [-2.36, -9.98, 35.08], [-2.75, -4.45, 35.08], [-4.34, -1.64, 34.33], [-6.64, -10.96, 34.3], [-4.19, -3.47, 34.3], [-2.55, -7.22, 33.43], [-2.36, -9.07, 33.32], [-2.74, -5.37, 33.34], [-9.48, -10.22, 32.62], [-1.34, -4.24, 32.65], [-2.9, -1.63, 31.85], [-5.19, -10.93, 31.76], [-2.78, -3.5, 31.78], [-3.98, -7.22, 50.69], [-3.85, -9.07, 50.65], [-4.11, -5.37, 50.65], [-5.28, -9.8, 49.82], [-5.55, -4.63, 49.82], [-7.2, -1.64, 49.0], [-9.54, -10.95, 49.1], [-7.02, -3.49, 49.1], [-5.41, -7.22, 48.14], [-5.26, -9.05, 48.14], [-5.57, -5.38, 48.14], [-3.82, -10.03, 47.37], [-4.15, -4.4, 47.38], [-5.77, -1.64, 46.56], [-8.1, -10.97, 46.56], [-5.59, -3.46, 46.56], [-3.98, -7.21, 45.73], [-3.82, -9.06, 45.73], [-4.15, -5.37, 45.73], [-5.23, -10.0, 44.91], [-5.59, -4.42, 44.91], [-7.2, -1.63, 44.09], [-9.52, -10.95, 44.09], [-7.03, -3.48, 44.09], [-5.41, -7.21, 43.27], [-5.24, -9.05, 43.27], [-5.58, -5.37, 43.27], [-3.8, -10.0, 42.45], [-4.16, -4.42, 42.45], [-5.77, -1.63, 41.63], [-8.09, -10.95, 41.63], [-5.6, -3.48, 41.63], [-3.98, -7.21, 40.82], [-3.81, -9.05, 40.82], [-4.15, -5.37, 40.82], [-5.23, -10.0, 40.0], [-5.59, -4.42, 40.0], [-7.2, -1.63, 39.17], [-9.52, -10.95, 39.18], [-7.03, -3.48, 39.18], [-5.41, -7.21, 38.36], [-5.24, -9.05, 38.36], [-5.58, -5.37, 38.36], [-3.8, -10.0, 37.54], [-4.16, -4.42, 37.54], [-5.77, -1.64, 36.72], [-8.08, -10.95, 36.71], [-5.61, -3.48, 36.71], [-3.98, -7.21, 35.88], [-3.8, -9.04, 35.88], [-4.17, -5.39, 35.88], [-5.22, -9.98, 35.08], [-5.61, -4.45, 35.08], [-7.2, -1.64, 34.33], [-9.5, -10.96, 34.3], [-7.06, -3.47, 34.29], [-5.42, -7.22, 33.44], [-5.22, -9.07, 33.33], [-5.61, -5.36, 33.33], [-3.75, -10.2, 32.62], [-4.22, -4.24, 32.63], [-5.78, -1.63, 31.78], [-8.03, -10.93, 31.74], [-5.65, -3.48, 31.78]], "relaxed_positions_A": [[-8.63, -7.46, 6.91], [-2.13, -8.67, 8.93], [-6.48, -8.7, 8.87], [-6.43, -6.19, 10.37], [-8.62, -9.93, 10.46], [-8.57, -7.42, 11.95], [-4.32, -7.45, 11.94], [-6.44, -8.68, 14.18], [-2.15, -8.68, 14.18], [-8.59, -9.92, 16.46], [-6.44, -6.2, 16.46], [-4.3, -7.44, 17.98], [-8.59, -7.44, 17.98], [-8.59, -4.96, 19.51], [-2.15, -8.68, 19.51], [-6.44, -6.2, 21.79], [-8.59, -9.92, 21.79], [-8.61, -7.44, 24.04], [-6.4, -3.7, 24.06], [-2.17, -8.68, 25.62], [-6.42, -8.66, 25.53], [-6.47, -6.21, 27.08], [-2.1, -6.17, 27.15], [-8.55, -7.41, 29.06], [-4.33, -0.02, 6.91], [-6.42, -1.23, 8.93], [-2.19, -1.26, 8.87], [-4.28, -9.91, 10.37], [-4.32, -2.49, 10.46], [-6.42, -11.14, 11.95], [-0.03, -0.01, 11.94], [-2.15, -1.24, 14.18], [-6.44, -1.24, 14.18], [-4.3, -2.48, 16.46], [-4.3, -9.92, 16.46], [-8.59, 0.0, 17.98], [-4.3, 0.0, 17.98], [-6.44, -8.68, 19.51], [-6.44, -1.24, 19.51], [-4.3, -9.92, 21.79], [-4.3, -2.48, 21.79], [-4.31, 0.0, 24.03], [-4.27, -7.4, 24.06], [-6.44, -1.23, 25.61], [-2.12, -1.21, 25.52], [-4.32, -9.92, 27.05], [-8.56, -9.87, 27.12], [-6.42, -11.13, 29.04], [-2.18, -3.74, 6.91], [-4.28, -4.95, 8.93], [-8.63, -4.98, 8.87], [-8.58, -2.47, 10.37], [-2.17, -6.21, 10.46], [-2.13, -3.7, 11.95], [-6.47, -3.73, 11.94], [-8.59, -4.96, 14.18], [-4.3, -4.96, 14.18], [-2.15, -6.2, 16.46], [-8.59, -2.48, 16.46], [-6.44, -3.72, 17.98], [-2.15, -3.72, 17.98], [-2.15, -1.24, 19.51], [-4.3, -4.96, 19.51], [-8.59, -2.48, 21.79], [-2.15, -6.2, 21.79], [-2.17, -3.73, 24.05], [-10.7, -11.13, 24.05], [-4.31, -4.96, 25.65], [-8.56, -4.94, 25.53], [-8.58, -2.46, 27.02], [-4.25, -2.45, 27.11], [-2.02, -3.63, 29.02], [-6.85, -7.23, 50.68], [-6.72, -9.08, 50.64], [-6.98, -5.38, 50.64], [-8.15, -9.81, 49.82], [-8.42, -4.64, 49.82], [-1.48, -1.65, 48.99], [-3.81, -10.96, 49.09], [-1.3, -3.49, 49.09], [-8.28, -7.23, 48.13], [-8.13, -9.06, 48.13], [-8.44, -5.39, 48.13], [-6.69, -10.04, 47.37], [-7.02, -4.41, 47.37], [-8.64, -1.64, 46.56], [-2.38, -10.98, 46.55], [-8.46, -3.47, 46.55], [-6.85, -7.22, 45.73], [-6.68, -9.07, 45.72], [-7.02, -5.38, 45.72], [-8.1, -10.01, 44.9], [-8.46, -4.43, 44.91], [-1.48, -1.64, 44.08], [-3.8, -10.96, 44.09], [-1.31, -3.48, 44.09], [-8.28, -7.22, 43.27], [-8.11, -9.06, 43.27], [-8.45, -5.38, 43.27], [-6.67, -10.01, 42.45], [-7.03, -4.43, 42.45], [-8.64, -1.64, 41.63], [-2.37, -10.96, 41.63], [-8.47, -3.48, 41.63], [-6.85, -7.22, 40.81], [-6.68, -9.06, 40.81], [-7.02, -5.38, 40.81], [-8.1, -10.01, 39.99], [-8.46, -4.43, 39.99], [-1.48, -1.64, 39.17], [-3.8, -10.96, 39.17], [-1.31, -3.48, 39.17], [-8.28, -7.22, 38.35], [-8.11, -9.06, 38.35], [-8.45, -5.38, 38.35], [-6.67, -10.01, 37.53], [-7.03, -4.43, 37.53], [-8.64, -1.64, 36.71], [-2.36, -10.96, 36.71], [-8.47, -3.49, 36.71], [-6.85, -7.22, 35.89], [-6.67, -9.05, 35.89], [-7.04, -5.4, 35.89], [-8.09, -9.99, 35.07], [-8.47, -4.46, 35.07], [-1.48, -1.64, 34.31], [-3.78, -10.96, 34.3], [-1.33, -3.48, 34.32], [-8.28, -7.23, 33.46], [-8.09, -9.07, 33.35], [-8.47, -5.38, 33.36], [-6.63, -10.21, 32.65], [-7.08, -4.23, 32.62], [-8.64, -1.66, 31.74], [-2.32, -10.98, 31.82], [-8.54, -3.52, 31.78], [-9.71, -7.23, 50.68], [-9.59, -9.08, 50.64], [-1.25, -5.38, 50.64], [-2.42, -9.81, 49.82], [-2.69, -4.64, 49.82], [-4.35, -1.65, 48.99], [-6.68, -10.96, 49.09], [-4.16, -3.49, 49.09], [-2.56, -7.23, 48.13], [-2.4, -9.06, 48.13], [-2.71, -5.39, 48.13], [-9.55, -10.04, 47.37], [-1.29, -4.41, 47.37], [-2.91, -1.64, 46.56], [-5.24, -10.98, 46.55], [-2.73, -3.47, 46.55], [-9.71, -7.22, 45.73], [-9.55, -9.07, 45.72], [-1.29, -5.38, 45.72], [-2.38, -10.01, 44.9], [-2.73, -4.43, 44.91], [-4.34, -1.64, 44.08], [-6.66, -10.96, 44.09], [-4.18, -3.48, 44.09], [-2.55, -7.22, 43.27], [-2.39, -9.06, 43.27], [-2.72, -5.38, 43.27], [-9.53, -10.01, 42.45], [-1.3, -4.43, 42.45], [-2.91, -1.64, 41.63], [-5.23, -10.96, 41.63], [-2.74, -3.48, 41.63], [-9.71, -7.22, 40.81], [-9.54, -9.06, 40.81], [-1.29, -5.38, 40.81], [-2.38, -10.01, 39.99], [-2.73, -4.43, 39.99], [-4.34, -1.64, 39.17], [-6.66, -10.96, 39.17], [-4.18, -3.48, 39.17], [-2.55, -7.22, 38.35], [-2.39, -9.06, 38.35], [-2.72, -5.38, 38.35], [-9.53, -10.01, 37.53], [-1.3, -4.43, 37.53], [-2.91, -1.64, 36.71], [-5.23, -10.96, 36.71], [-2.75, -3.49, 36.71], [-9.72, -7.22, 35.89], [-9.53, -9.05, 35.88], [-1.31, -5.4, 35.89], [-2.36, -9.99, 35.06], [-2.75, -4.46, 35.07], [-4.35, -1.65, 34.31], [-6.65, -10.97, 34.31], [-4.19, -3.48, 34.31], [-2.55, -7.23, 33.45], [-2.36, -9.07, 33.34], [-2.74, -5.38, 33.36], [-9.49, -10.23, 32.62], [-1.35, -4.24, 32.65], [-2.91, -1.64, 31.85], [-5.19, -10.95, 31.81], [-2.79, -3.5, 31.82], [-3.99, -7.23, 50.68], [-3.86, -9.08, 50.64], [-4.12, -5.38, 50.64], [-5.28, -9.81, 49.82], [-5.55, -4.64, 49.82], [-7.21, -1.65, 48.99], [-9.54, -10.96, 49.09], [-7.03, -3.49, 49.09], [-5.42, -7.23, 48.13], [-5.26, -9.06, 48.13], [-5.58, -5.39, 48.13], [-3.82, -10.04, 47.37], [-4.15, -4.41, 47.37], [-5.77, -1.64, 46.56], [-8.11, -10.98, 46.55], [-5.6, -3.47, 46.55], [-3.99, -7.22, 45.73], [-3.82, -9.07, 45.72], [-4.15, -5.38, 45.72], [-5.24, -10.01, 44.9], [-5.6, -4.43, 44.91], [-7.21, -1.64, 44.08], [-9.52, -10.96, 44.09], [-7.04, -3.48, 44.09], [-5.42, -7.22, 43.27], [-5.25, -9.06, 43.27], [-5.59, -5.38, 43.27], [-3.81, -10.01, 42.45], [-4.17, -4.43, 42.45], [-5.78, -1.64, 41.63], [-8.09, -10.96, 41.63], [-5.61, -3.48, 41.63], [-3.99, -7.22, 40.81], [-3.82, -9.06, 40.81], [-4.16, -5.38, 40.81], [-5.24, -10.01, 39.99], [-5.6, -4.43, 39.99], [-7.21, -1.64, 39.17], [-9.52, -10.96, 39.17], [-7.04, -3.48, 39.17], [-5.42, -7.22, 38.35], [-5.25, -9.06, 38.35], [-5.59, -5.38, 38.35], [-3.81, -10.01, 37.53], [-4.17, -4.43, 37.53], [-5.78, -1.64, 36.71], [-8.09, -10.96, 36.71], [-5.61, -3.49, 36.71], [-3.99, -7.22, 35.89], [-3.8, -9.05, 35.88], [-4.17, -5.4, 35.89], [-5.22, -9.99, 35.07], [-5.62, -4.46, 35.07], [-7.21, -1.65, 34.31], [-9.51, -10.97, 34.3], [-7.06, -3.48, 34.3], [-5.42, -7.22, 33.46], [-5.23, -9.07, 33.36], [-5.61, -5.38, 33.35], [-3.76, -10.22, 32.62], [-4.22, -4.24, 32.63], [-5.79, -1.64, 31.78], [-8.03, -10.94, 31.78], [-5.65, -3.48, 31.82]], "largest_force_eV_per_A": 0.054}, "notes_on_the_results": {"warnings": ["RbLaS₂'s bare levels, and so the dipole, are those of its partly filled plane, and may be far from a real surface's. So may the line-up, where the crystals hardly bond."]}, "run_times": ["structure search with the learned potential PET-MAD and D3 (264 atoms): 1,014 s on 16 vCPUs (AMD EPYC).", "r²SCAN+rVV10 potentials and edges of a bulk crystal in our DFT code, 2 runs (4 to 8 atoms): 6 s each on 16 vCPUs (AMD EPYC, Intel Xeon).", "HSE06 band edges of a bulk crystal in our DFT code, 2 runs (4 to 8 atoms): 10 to 11 s each on 16 vCPUs (AMD EPYC, Intel Xeon).", "r²SCAN+rVV10 relaxation of a slab in our DFT code, 3 runs (72 to 264 atoms): 74 to 1,809 s each on 16 vCPUs (Intel Xeon).", "r²SCAN+rVV10 single point of a slab in our DFT code, 3 runs (72 to 264 atoms): 82 to 1,160 s each on 16 vCPUs (Intel Xeon)."]}